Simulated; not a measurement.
{"formula": "TaO2", "space_group": "I4_1/a", "property": "Seebeck coefficient against doping and temperature", "of": {"carriers": "holes"}, "method": {"name": "Boltzmann equation at a constant relaxation time, on HSE06's bands with spin–orbit coupling, as our own script fitted them to its levels and r²SCAN's", "program": "The DFT code and BoltzTraP2 26.3.1", "known_error": "In our tests on 16 doped crystals with gaps under 1 eV in r²SCAN, it missed 66 measured coefficients by 20 μV/K in the median, and nine in ten by under 70."}, "notes": ["BoltzTraP2 interpolated the bands from 139 k-points that symmetry leaves distinct, and misses further points near the edges by about 1 meV.", "Each mass is that of one parabolic band with as many holes and the same conductivity or Seebeck coefficient. Those are of the holes alone, and count the undoped crystal's own among them.", "The values without an axis are for grains of all orientations side by side.", "While one sign of carrier conducts, the coefficient depends on how the relaxation time changes with energy, and not on its length. The second set of values has scattering in proportion to the density of states, which in doped crystals missed measurements by more, nearly always falling short, and sometimes had the wrong sign.", "Doping only moves the Fermi level in the static crystal's bands, which is crude at 10²¹ per cm³. Phonon drag and polarons are left out, and whether the crystal can be so doped or so heated isn't calculated."], "caution": "Some of these results are doubtful; see the notes after them.", "structure": {"origin_choice": 2, "cell": {"a": 9.696, "c": 5.95}, "sites": [["Ta", "16f", 0.0107, 0.0064, 0.2749], ["O", "16f", 0.102, 0.4019, 0.0077], ["O", "16f", 0.1099, 0.3844, 0.4852]], "relaxed_in": "r²SCAN", "starting_structure": "a guess, made by putting other elements into another crystal's structure, and relaxing or resizing it with learned potentials"}, "values": {"net_doping_per_cm3": [1e+18, 1e+19, 1e+20, 1e+21], "seebeck_coefficient_microvolt_per_K": {"300 K": [712, 514, 316, 120], "600 K": [770, 573, 375, 179], "900 K": [-125, 578, 414, 218]}, "seebeck_coefficient_with_scattering_by_density_of_states_microvolt_per_K": {"300 K": [711, 513, 317, 134], "600 K": [752, 564, 366, 163], "900 K": [-559, 404, 389, 190]}, "seebeck_coefficient_by_axis_microvolt_per_K": {"a": {"300 K": [677, 478, 280, 87], "600 K": [778, 585, 389, 215], "900 K": [-529, 539, 464, 278]}, "c": {"300 K": [722, 523, 325, 126], "600 K": [769, 570, 372, 171], "900 K": [379, 590, 400, 200]}}, "conductivity_over_relaxation_time_1e18_per_ohm_m_s": {"300 K": [0.0077, 0.077, 0.76, 6.8], "600 K": [0.0065, 0.065, 0.65, 6.1], "900 K": [0.017, 0.059, 0.57, 5.5]}, "conductivity_over_relaxation_time_by_axis_1e18_per_ohm_m_s": {"a": {"300 K": [0.0025, 0.025, 0.24, 1.6], "600 K": [0.0018, 0.018, 0.18, 1.6], "900 K": [0.014, 0.02, 0.19, 1.9]}, "c": {"300 K": [0.018, 0.18, 1.8, 17], "600 K": [0.016, 0.16, 1.6, 15], "900 K": [0.023, 0.14, 1.3, 13]}}, "undoped_seebeck_coefficient_microvolt_per_K": {"600 K": -704, "900 K": -518}, "undoped_seebeck_coefficient_with_scattering_by_density_of_states_microvolt_per_K": {"600 K": -889, "900 K": -606}, "undoped_seebeck_coefficient_by_axis_microvolt_per_K": {"a": {"600 K": -934, "900 K": -666}, "c": {"600 K": -121, "900 K": -125}}, "undoped_conductivity_over_relaxation_time_1e18_per_ohm_m_s": {"600 K": 0.00045, "900 K": 0.025}, "undoped_conductivity_over_relaxation_time_by_axis_1e18_per_ohm_m_s": {"a": {"600 K": 0.00048, "900 K": 0.027}, "c": {"600 K": 0.00038, "900 K": 0.02}}, "undoped_carriers_of_each_sign_per_cm3": {"600 K": 9700000000000000.0, "900 K": 5.8e+17}, "fermi_level_below_the_valence_band_top_eV": {"300 K": [-0.16, -0.1, -0.04, 0.04], "600 K": [-0.37, -0.25, -0.13, 0.01], "900 K": [-0.57, -0.41, -0.23, -0.03]}, "conductivity_mass_in_electron_masses": {"300 K": [3.6, 3.6, 3.7, 4.1], "600 K": [4.3, 4.3, 4.4, 4.6], "900 K": [4.9, 4.9, 4.9, 5.2]}, "seebeck_mass_in_electron_masses": {"300 K": [5.4, 5.4, 5.4, 4.5], "600 K": [4.3, 4.3, 4.3, 4.0], "900 K": [3.9, 3.9, 3.9, 3.7]}, "highest_power_factor_over_relaxation_time_1e10_W_per_m_K2_s": {"300 K": 11, "600 K": 20, "900 K": 26}, "doping_at_that_power_factor_per_cm3": {"300 K": 5e+20, "600 K": 1e+21, "900 K": 1e+21}, "seebeck_coefficient_at_that_power_factor_microvolt_per_K": {"300 K": 181, "600 K": 179, "900 K": 218}, "gap_of_these_bands_eV": 1.07}, "ground_state": {"method": "r²SCAN", "program": "dft", "energy_above_hull_meV_per_atom": 40, "magnetic_order": "none"}, "notes_on_the_results": {"notes": ["The bands are r²SCAN's, corrected by a fit to HSE06's own levels at 36 k-points. Near the edges the fit misses a point that is left out of it by about 4 meV, on average.", "The bands have a gap of 1.07 eV, against a gap of 0.39 eV in r²SCAN with spin–orbit coupling.", "Within 0.3 eV of their top, the valence bands have maxima at the zone-boundary point k = (0.5, 0, 0.5) (4 valleys), at the zone-boundary point k = (0.5, 0.5, 0.5) (2 valleys, 0.10 eV lower) and at a point near k = (0, 0, 0.64) (2 valleys, 0.20 eV lower). Here k is in the reciprocal axes of the conventional cell. Valleys with a barrier of under 15 meV between them count as one.", "The undoped crystal's own electrons and holes change the coefficient by 10 μV/K or more up to 10¹⁹ per cm³ at 900 K, and the second set's often at heavier doping and lower temperature too. Those values, of which some even have their sign reversed, hang on the gap, and on giving electrons and holes the same relaxation time.", "The undoped values hang on the gap, and the coefficient above all on the assumption that electrons and holes have the same relaxation time. At 600 K they hold only for a perfect crystal, since a real one's defects can outnumber so few carriers. At 600 K the coefficient can be tens of μV/K off, since the sums count no state over 18 kT from the Fermi level. At 300 K the gap is too wide for the sums to give them.", "The highest power factor is sought among the dopings of 10¹⁷ to 10²¹ per cm³ that give the coefficient the carriers' own sign, and leave the Fermi level within 0.5 eV of the gap. At 600 and 900 K it is still rising at one of those limits.", "The remaining notes are on the crystal's structure and ground state.", "In r²SCAN, a gap as narrow as this crystal's is often half the real one, or less."]}, "run_times": {"this_property": ["r²SCAN+SOC single point with band energies, 6 runs (24 atoms, 81 k-points): from 14 s (bands at 6 k-points) to 41 s (bands at 60 k-points) on 16 vCPUs (AMD EPYC), summing to 2.6 min.", "Gaussian-process model of a hybrid's correction to the bands, 3 runs: 1 to 2 s each on 4 vCPUs (Intel Xeon), summing to 5 s.", "HSE06+SOC single point with band energies, 5 runs (24 atoms, 3×3×3 k-mesh, bands at 6 k-points, light settings): 91 s to 2.1 min each on 32 vCPUs (AMD EPYC), summing to 8.6 min.", "BoltzTraP2, band interpolation and Boltzmann transport (24 atoms, 9 bands, 139 irreducible k-points): 3 s on 4 vCPUs (Intel Xeon).", "BoltzTraP2, band interpolation and search for valleys (24 atoms, 9 bands, 139 irreducible k-points): 2 s on 4 vCPUs (Intel Xeon).", "Together these used 5.3 vCPU-hours."]}}